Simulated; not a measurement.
{"film": "amorphous In–Zn oxide (In:Zn = 5:1)", "defect": "one Cl in place of an O", "series": "Cl atoms in place of O in amorphous In–Zn oxide (In:Zn = 5:1), from site to site", "method": "Plane-wave PAW DFT in our DFT code, at the one k-point (¼, ¼, ¼) and at the film's own fixed lattice. r²SCAN found the structures, with the middle of a smooth cutoff at 330 eV in the searches and then at 540 eV. HSE06, DD-PBE0 and HISS are single points at those structures, at 510 eV. DD-PBE0 has 1/ε∞ = 0.244 of exact exchange, by the film's calculated ε∞, and HISS is a double range-separated hybrid. An even number of electrons was relaxed without spin, and then tested for a lower magnetic state in r²SCAN, but not in the hybrids. \"HSE06, relaxed\" is no single point, but has each structure converged again in HSE06. At each charge DFT relaxed starting structures about the site. Where a first round of those gave a form of the wanted sort, with an even number of electrons, a learned potential proposed more. The lowest form of that sort was taken, which needn't be the lowest in the cell. Where hops were searched, it then settled, step by step, into any lower minimum that it reaches with its charge kept, either over less than 0.2 eV or, if that minimum is no hop away, by a way no higher than its lowest hop. The film wasn't annealed about it. At +1 it's the ion Cl⁻ at the chosen O's site, or within 2.5 Å of it. At −1, r²SCAN searched for a form that traps two further electrons on metals, of which one lies within 4.2 Å of that site or of the ion. Where there is none, or the level (+1/−1) lies over the conduction edge, it's a shallow donor as far as this search shows, and any such trap is at most metastable. Its starts had the ion at or beside its site, so that form and level are for an ion that has had no time to diffuse away. Parting into a neutral vacancy and a distant ion is often lower, and is estimated apart, where both were calculated. That adds the vacancy's formation energy to that of the added ion that is its cell's lowest in r²SCAN, with no interaction or barrier. Charge 0 wasn't searched, since all three traps of one electron that we tested gave it to the band in a larger cell. A hop moves the defect by over 1.5 Å, or changes which anions are bonded to each other. It keeps its charge all the way, and in r²SCAN has a barrier back of at least 0.15 eV. Ways on which the charge leaves for a band weren't aimed at, and don't count. A move of under 2.5 Å counts only if the ion both loses a metal and gains one. Changing places with an O was hardly searched. A hop may only cross the void that it's in, and leaving that can take several times as much, so the lowest doesn't show how mobile it is. Its hops were aimed at places between the film's atoms. Most leave its own site vacant, though an O may move in. Those by way of a second vacancy, which may be far lower, weren't searched. A hop's barrier is r²SCAN's highest saddle over the start, with no zero-point energy or correction for images. Where it has several, those within 0.1 eV of that one were tested too, and some lower ones, as where its prefactor is large. Its rate adds the waiting time over any of them that lengthens the wait by a quarter or more in some method. An untested one may still be the slowest. A rate is along that one way, and counts no time in any minimum but the start. A hop's end may fall further. A single hop may be undone, so these aren't the activation energies of diffusion. Climbing-image nudged elastic bands (NEBs) ran towards the likeliest neighbouring minima. A saddle was sought at each hump, and any that converged was relaxed down both sides, until saddles, or NEBs with no hump, joined the two ends, or a few rounds had run. The lowest hops found are given, with each sort of end in turn. Rates are from harmonic transition-state theory with quantum modes and no thermal expansion, times Skodje and Truhlar's tunnelling factor for a parabolic barrier. A prefactor is one saddle's rate divided by exp(−barrier/kT), so it includes the zero-point energy, which the barrier leaves out. Every method's rate has r²SCAN's prefactor, in which any other mode within 15 cm⁻¹ of zero counts as 15. The modes are the whole cell's, at the lower cutoff. Structures and charges are r²SCAN's. A way that was still unjoined after a few rounds of NEBs was dropped, unless those put it under every joined hop, in which case more were run. In, Ga and Zn count as bonded to O, F or N within 2.65, 2.35 and 2.5 Å, and to Cl within 0.35 more. Two anions are bonded within 2.1 Å, or 2.3 with Cl. A metal's count of O leaves out an added O₂. Its bond to O is broken or made if it passes that length by 0.15 Å on both sides.", "film's_making": "The film is modelled by 7 cubic, periodic and stoichiometric cells of 174 atoms, with no surface and no hydrogen of their own. A learned potential cooled each from a melt, at 30 K/ps from 1,900 to 700 K, at no pressure. Most compositions were cooled more slowly, but those like this one then tend to crystallise. 1 more of this film's cells was dropped for beginning to crystallise. r²SCAN relaxed the cells to zero pressure, though a cube keeps a shear stress of about 1 GPa, and aged them: it put a vacancy (neutral, and +2) or a proton at each O, or a hydride beside each metal atom, relaxed, undid that and relaxed again, and kept any form that was over 0.04 eV lower with no O–O or metal–metal bond. A wider search can still find lower ones. A sputtered or ALD film isn't made so, and its structure may differ.", "known_errors": "At 14 sites of seven such defects in two compositions, r²SCAN's search was repeated with about twice the starts and paths. Two, of F and Cl in an O's place, found lower starts and hadn't ended. Of the others' 14 lowest barriers, eight stayed within 0.05 eV, and six fell, by 3 to 23%, so a lower hop is often missed. Converged again in cells four times as large, in r²SCAN at the lower cutoff, 13 barriers moved by 0.06 eV (root mean square; 4% of their mean), and one of them by about 20%. Another, which moves 26 atoms, didn't converge there. At the same structures, 94 r²SCAN barriers, none of them O₂'s, differed in VASP by 0.05 eV (root mean square; 4% of their mean), and the oxide ion's by 9%. Against the RPA at the same structures, 131 barriers of F, Cl, N₂ and the oxide ion differed by 8% in r²SCAN, 4% in HSE06, 5% in DD-PBE0 and 14% in HISS (root mean squares, over their mean of 1.3 eV). These defects' prefactors weren't tested, and nor was the harmonic approximation.", "lab_check": "We know of no measured barrier or rate that is surely this defect's, so these values are unchecked.", "cell": {"atoms": "In60 Zn12 O102", "side_Å": 13.24, "film's_density_g/cm³": 6.63}, "site": "cell 3, site 164 (In2Zn), an O that was chosen at random, apart from its cell's others", "charges": [{"charge": "+1", "start": {"it_is": "a chloride ion", "its_anions": [{"atom": "Cl", "its_metals_(and_how_many_O_each_has)": "Zn at 2.36 Å (4 O), In at 2.58 Å (4 O), In at 2.64 Å (5 O)", "Bader_charge_e": -0.66}]}, "search": "18 relaxations at neighbouring places, 20 NEBs and 10 saddles, some of which may be the same", "hops": [{"hop": "Cl moves to another place", "its_move_Å": 3.36, "its_metals": {"kept": "Zn", "lost": "In2", "gained": "InZn"}, "from_its_site_at_the_start_and_the_end_Å": [0.3, 3.1], "an_O_ends_within_1_Å_of_where_it_was": false, "saddles_on_the_way": 2, "film's_change": {"furthest_move": "Cl by 3.36 Å", "move_over_0.5_Å": "1 Cl, 2 Zn, 15 O and 4 In", "bonds_broken": "7 In–O and 5 Zn–O", "bonds_made": "7 In–O and 3 Zn–O"}, "saddle": {"its_unstable_mode_moves_most": "Cl", "its_anions": [{"atom": "Cl", "its_metals_(and_how_many_O_each_has)": "Zn at 2.22 Å (3 O), In at 2.79 Å (4 O)", "Bader_charge_e": -0.66}], "atoms_within_3.5_Å_of_the_moving_Cl_xyz": "Cl 0.00 0.00 0.00; Zn -0.23 2.16 0.42; O -0.43 -2.58 -0.19; In -2.16 -1.73 0.34; Zn 0.18 1.18 -2.62; O -0.89 2.38 -1.40; Zn 0.97 -2.51 1.11; O 1.21 2.10 1.76; O 2.53 -1.26 1.28; In 2.89 0.94 1.12; O -3.11 -0.32 -0.88; O 3.06 0.66 -1.22", "imaginary_wavenumber_cm⁻¹": 83}, "end": {"it_is": "a chloride ion", "its_anions": [{"atom": "Cl", "its_metals_(and_how_many_O_each_has)": "Zn at 2.32 Å (3 O), Zn at 2.32 Å (4 O), In at 2.96 Å (5 O)", "Bader_charge_e": -0.64}]}, "end_over_the_start_eV": {"r²SCAN": 1.72, "HSE06": 1.67, "DD-PBE0": 1.68, "HISS": 1.59, "HSE06, relaxed": 1.7}, "barrier_eV": {"r²SCAN": 1.96, "HSE06": 1.95, "DD-PBE0": 1.96, "HISS": 1.91, "HSE06, relaxed": 1.97}, "barrier's_range_across_methods": {"eV": 0.06, "percent_of_their_mean": 3}, "zero-point_change_eV": 0.04, "rates": {"100 °C": {"prefactor_THz": 2.7, "log10_of_the_rate_per_second": {"r²SCAN": -14.0, "HSE06": -14.0, "DD-PBE0": -14.1, "HISS": -13.4, "HSE06, relaxed": -14.2}, "range_in_decades": 0.8}, "250 °C": {"prefactor_THz": 3.4, "log10_of_the_rate_per_second": {"r²SCAN": -6.3, "HSE06": -6.3, "DD-PBE0": -6.4, "HISS": -5.9, "HSE06, relaxed": -6.5}, "range_in_decades": 0.6}, "400 °C": {"prefactor_THz": 3.8, "log10_of_the_rate_per_second": {"r²SCAN": -2.1, "HSE06": -2.1, "DD-PBE0": -2.1, "HISS": -1.7, "HSE06, relaxed": -2.2}, "range_in_decades": 0.5}}, "notes": ["Much of the cell rearranges on the way, so its barrier and prefactor may depend strongly on the cell's size."]}], "barriers_of_the_other_hops_that_were_found,_in_r²SCAN_at_the_lower_cutoff_eV": [2.79], "notes": ["r²SCAN's search also met a minimum 0.19 eV under the start, with the defect 0.2 Å away and 18 of the atoms moved by over 0.5 Å. That may be a gain of the film's own."]}], "note_on_the_runs": "A run of rough relaxations has up to four, with the time of all and the steps of the longest.", "run_times": ["rough r²SCAN relaxations of a search, in our DFT code, 5 runs (174 atoms): 450 to 1,924 s each on 4 vCPUs (AMD EPYC 9755, Intel Xeon).", "rough r²SCAN bands, with their saddles and descents, in our DFT code, 20 runs (174 atoms): 252 to 3,653 s each on 4 vCPUs (AMD EPYC, AMD EPYC 9755, Intel Xeon).", "r²SCAN saddle search and single point, in our DFT code (174 atoms): 618 s on 8 vCPUs (Intel Xeon).", "single points in HSE06, DD-PBE0, HISS, with the search for lower states, in our DFT code, 2 runs (174 atoms): 41 s each on one H100.", "HSE06 saddle search and single point, in our DFT code (174 atoms): 31 s on one H100.", "r²SCAN relaxation and single point, in our DFT code (174 atoms): 382 s on 8 vCPUs (Intel Xeon).", "HSE06 relaxation and single point, in our DFT code (174 atoms): 24 s on one H100.", "the whole cell's rough r²SCAN force constants, by finite differences, in our DFT code, 2 runs (174 atoms): 201 to 210 s each on one H100."]}